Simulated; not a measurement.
{"material": "amorphous Ge₂₂Se₇₈", "family": "chalcogenide glasses", "design": {"Ge": 22, "As": 0, "Sb": 0, "Si": 0, "Ga": 0, "chalcogens": {"Se": 100}}, "nominal_atomic_percent": {"Ge": 22, "Se": 78.0}, "method": "One small cell of this glass, which a learned potential quenched from the melt. r²SCAN-D3 in the DFT code relaxed the atoms without spin, in a cell whose volume the potential had set, and HSE06 was run on the result. A gap lies between a cell's highest filled and lowest empty levels at Γ. The gap without tail states leaves about four orbitals per hundred atoms out of each band. The formation energy is from the elements' crystals, with no correction. The quench is many orders of magnitude faster than any real melt's, and the glass has no hydrogen or pores, so a deposited film may be denser or lighter. This composition may crystallise or unmix when it is really melted. In tests r²SCAN-D3 lowered the potential's resting cells by 20 to 75 meV/atom, so the potential's structures are approximate.", "check_against_measurements": "None of these values has been checked against measurements.", "atoms_in_the_cell": {"Ge": 18, "Se": 63}, "shows_crystalline_order": false, "formation_energy_ev_per_atom": -0.09, "r2scan_gap_ev": 0.629, "r2scan_gap_without_tail_states_ev": 1.493, "hse06_gap_ev": 0.984, "hse06_gap_without_tail_states_ev": 2.038, "relaxation": {"converged": true, "steps": 28, "energy_change_ev": -3.282, "largest_force_left_ev_per_angstrom": 0.062}, "structure_from_the_learned_potential": {"cubic_cell_side_angstrom": 13.84, "positions_angstrom": {"Ge": [[11.405, 10.278, 2.735], [3.923, 10.712, 10.552], [1.016, 8.153, 8.71], [0.453, 11.238, 9.43], [5.291, 2.576, 0.659], [3.759, 12.864, 9.488], [1.476, 10.482, 3.594], [2.937, 0.246, 4.506], [2.271, 3.384, 4.931], [1.296, 5.106, 7.979], [8.822, 4.705, 7.316], [8.604, 11.241, 4.947], [11.101, 13.741, 1.728], [10.821, 7.194, 12.516], [5.092, 13.32, 12.812], [5.057, 10.986, 3.987], [5.81, 10.716, 7.49], [8.427, 1.078, 13.385]], "Se": [[13.659, 5.424, 13.834], [5.079, 12.969, 7.527], [6.031, 6.696, 6.933], [3.779, 0.739, 0.487], [10.718, 11.885, 9.207], [1.472, 12.294, 5.194], [9.931, 11.708, 1.492], [13.792, 9.912, 7.511], [13.435, 6.301, 9.161], [13.519, 1.963, 13.833], [11.928, 2.601, 8.726], [4.363, 11.047, 12.837], [10.231, 4.906, 12.616], [4.8, 0.704, 10.795], [9.511, 8.463, 0.226], [8.251, 6.679, 6.14], [3.508, 5.376, 4.377], [7.217, 10.148, 3.334], [1.889, 1.907, 3.099], [6.936, 2.835, 12.792], [2.21, 3.219, 9.139], [10.912, 10.494, 5.034], [2.828, 6.951, 7.748], [8.412, 13.6, 4.582], [12.892, 13.565, 0.141], [10.462, 8.058, 10.328], [8.825, 4.836, 9.715], [12.516, 4.415, 3.319], [1.732, 9.52, 10.704], [0.323, 4.25, 5.957], [12.593, 0.837, 7.545], [1.488, 13.34, 8.939], [6.432, 6.289, 2.407], [8.346, 7.107, 10.043], [10.842, 5.472, 4.52], [8.979, 12.986, 10.373], [3.323, 1.776, 6.334], [3.48, 10.385, 2.303], [3.839, 4.48, 0.474], [4.457, 9.651, 5.861], [10.028, 0.858, 11.588], [1.363, 3.688, 11.292], [1.951, 6.715, 3.195], [8.168, 10.657, 7.211], [7.246, 3.078, 6.601], [12.419, 11.795, 10.813], [11.002, 4.176, 6.566], [9.693, 1.778, 1.443], [5.172, 13.371, 3.939], [5.35, 4.423, 7.044], [10.725, 8.033, 2.197], [13.158, 7.519, 12.923], [11.543, 4.791, 0.898], [7.234, 12.925, 13.812], [13.626, 10.713, 1.916], [10.574, 0.421, 5.514], [6.2, 2.551, 2.876], [1.123, 8.339, 4.707], [5.554, 9.404, 9.488], [12.209, 0.26, 3.846], [7.731, 4.346, 2.564], [13.296, 2.3, 11.467], [5.51, 6.095, 0.248]]}}, "structure_relaxed_by_dft": {"cubic_cell_side_angstrom": 13.84, "positions_angstrom": {"Ge": [[11.13, 10.435, 2.401], [4.079, 10.488, 10.748], [1.399, 7.856, 9.116], [0.47, 10.805, 10.28], [5.497, 2.667, 0.468], [3.618, 12.63, 9.722], [1.135, 10.253, 3.868], [2.579, 0.065, 4.663], [2.093, 3.322, 4.964], [1.385, 4.833, 8.211], [8.832, 4.482, 7.154], [8.263, 11.166, 4.642], [11.507, 0.135, 1.52], [10.771, 7.69, 12.206], [5.238, 13.311, 12.862], [4.681, 10.715, 3.965], [5.557, 10.661, 7.417], [8.605, 1.004, 13.223]], "Se": [[13.476, 6.446, 0.516], [4.436, 12.757, 7.525], [6.173, 6.33, 7.093], [3.919, 0.882, 0.404], [11.227, 13.016, 8.623], [1.158, 12.128, 5.434], [10.455, 11.984, 0.743], [0.643, 9.839, 8.083], [13.656, 6.127, 9.484], [0.246, 2.445, 0.349], [11.605, 2.934, 8.797], [4.421, 11.046, 13.025], [10.585, 5.345, 12.396], [5.132, 0.333, 10.663], [9.101, 8.833, 13.499], [8.253, 6.455, 5.992], [3.159, 5.297, 4.028], [6.797, 10.061, 3.083], [1.501, 1.728, 3.285], [7.121, 2.729, 12.574], [2.251, 2.902, 9.323], [10.507, 10.363, 4.716], [3.028, 6.599, 7.99], [8.19, 13.343, 3.719], [13.573, 0.149, 0.309], [10.323, 8.374, 9.97], [8.997, 4.847, 9.543], [12.29, 3.844, 2.93], [2.121, 9.059, 11.228], [0.281, 4.239, 6.198], [12.794, 1.078, 8.348], [1.343, 13.02, 10.257], [6.726, 6.089, 2.714], [8.367, 7.082, 9.785], [11.197, 5.247, 4.324], [9.398, 0.16, 9.532], [3.266, 1.699, 6.309], [3.036, 9.908, 2.475], [4.302, 4.71, 0.207], [4.277, 9.401, 5.902], [10.322, 0.942, 11.601], [2.102, 3.766, 11.479], [1.232, 6.576, 3.439], [7.874, 10.895, 6.992], [7.121, 2.818, 6.907], [12.385, 10.794, 11.475], [10.942, 3.715, 6.383], [10.034, 1.945, 1.063], [4.709, 13.09, 3.949], [5.429, 4.328, 6.154], [9.887, 8.475, 1.818], [12.907, 8.469, 12.93], [11.465, 5.345, 0.871], [7.423, 12.832, 13.647], [13.486, 10.655, 2.043], [9.851, 0.77, 4.743], [6.318, 2.431, 2.677], [0.585, 8.193, 5.039], [5.737, 9.405, 9.461], [11.913, 0.041, 3.867], [7.971, 4.109, 2.767], [13.69, 3.402, 12.101], [6.141, 6.184, 0.45]]}}, "run_times": ["a learned potential's quench at 0.5 K/ps in LAMMPS, 4 melts to a run, 4 runs (400 atoms): 4,213 to 5,123 s each on 4 vCPUs (AMD EPYC, Intel Xeon).", "a learned potential's quench of 6 small cells in LAMMPS (81 atoms): 187 s on 4 vCPUs (AMD EPYC).", "r²SCAN-D3 relaxation, 6 runs (79 to 81 atoms): 133 to 459 s each on 16 vCPUs (AMD EPYC, Intel Xeon).", "r²SCAN-D3 single point, 6 runs (79 to 81 atoms): 9 to 28 s each on 16 vCPUs (AMD EPYC, Intel Xeon).", "HSE06 single point, 6 runs (79 to 81 atoms): 31 to 62 s each on 16 vCPUs (AMD EPYC, Intel Xeon)."]}